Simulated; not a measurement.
{"formula": "Ti2Mo13", "space_group": "P-1", "property": "plasma frequency and Fermi velocity", "method": {"name": "r²SCAN", "program": "The DFT code and BoltzTraP2 26.3.1", "known_error": "In our tests on 28 metals, its plasma frequencies missed the measured ones by 13% in the median and were mostly too high, most of all in the magnets Fe and FeSn, at 1.7 and 2.6 times the measured."}, "notes": ["BoltzTraP2 interpolated the bands from 9661 irreducible k-points. The sums over the Fermi surface are at 300 K, without spin–orbit coupling. The plasma frequency is Drude's, unscreened. All electrons are taken to have one mean free path λ, which isn't calculated. Correlations that make electrons heavier are left out."], "structure": {"cell": {"a": 5.231, "b": 7.039, "c": 7.033, "alpha": 66.41, "beta": 82.29, "gamma": 82.22}, "sites": [["Ti", "2i", 0.1312, 0.4666, 0.8027], ["Mo", "1a", 0, 0, 0], ["Mo", "2i", 0.0651, 0.7352, 0.4004], ["Mo", "2i", 0.2047, 0.1967, 0.2011], ["Mo", "2i", 0.2646, 0.931, 0.5997], ["Mo", "2i", 0.3384, 0.6678, 0.0007], ["Mo", "2i", 0.3947, 0.4, 0.4027], ["Mo", "2i", 0.4696, 0.1328, 0.7997]], "relaxed_in": "r²SCAN", "starting_structure": "a guess, made by putting other elements into another crystal's structure, and relaxing or resizing it with learned potentials"}, "values": {"plasma_frequency_eV": 5.79, "rms_fermi_velocity_1e5_m_per_s": 6.38, "resistivity_times_mean_free_path_1e-16_ohm_m2": 10.0, "lowest_plasma_frequency_eV": 5.35, "highest_plasma_frequency_eV": 6.14, "resistivity_times_mean_free_path_along_best_axis_1e-16_ohm_m2": 9.27, "resistivity_times_mean_free_path_along_worst_axis_1e-16_ohm_m2": 11.2}, "ground_state": {"method": "r²SCAN", "program": "dft", "energy_above_hull_meV_per_atom": 0, "magnetic_order": "none"}, "notes_on_the_results": {"notes": ["The plasma frequency is 6.14 eV at 15° from [1−10], 5.85 at 12° from c and 5.35 at 22° from a, with a root mean square of 5.79. On their own k-mesh, these sums have 0.49 states per eV and atom at the Fermi level.", "The resistivity times λ is 9.27 × 10⁻¹⁶ Ω m² at 11° from [1−10], 9.84 at 13° from the normal to the ab plane and 11.2 at 24° from [110], with a harmonic mean of 10.0."]}, "run_times": {"this_property": ["r²SCAN single point with band energies, 23 runs (15 atoms, 200 k-points): from 31 s (bands at 164 k-points) to 67 s (bands at 879 k-points) on 16 vCPUs (AMD EPYC), summing to 19 min.", "BoltzTraP2, band interpolation and Boltzmann transport, 3 runs (15 atoms, 9 bands): from 4 s (164 irreducible k-points) to 10 s (1,190 irreducible k-points) on 4 vCPUs (Intel Xeon), summing to 20 s.", "BoltzTraP2, band interpolation and Boltzmann transport, 2 runs (15 atoms, 9 bands): 27 s (3,401 irreducible k-points) and 3.9 min (9,661 irreducible k-points) on 32 vCPUs (AMD EPYC).", "Together these used 7.3 vCPU-hours."]}}